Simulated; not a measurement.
{"formula": "ScMnNiGe2", "space_group": "I-4m2", "property": "magnetic ground state among collinear orders", "method": {"name": "r²SCAN", "program": "dft", "known_error": "On metals of V to Ni other than oxides and halides in our tests, it told rightly whether a magnet has a net moment or is an antiferromagnet in 82 of 96, made strong magnets' net moments 14% too large on average, and gave moments to 13 of 22 that have no magnetic order. Its competing phases and elements may have used any of our builds. Put on one zero, their energies agreed within 0.13 meV per atom in nine of ten, but about one magnetic run in fifty ended in another state."}, "notes": ["The moments are spins alone, and a site's is that within a sphere whose radius is about 0.4 of its atom's shortest bond.", "Plain r²SCAN's moments in the antiferromagnetic metals that we tested were about right where the measured ones are large, but 1 to 2 μB too high where those are about 2 μB or less. Plain r²SCAN also gives moments, small or large, to many metals that have no magnetic order."], "caution": "Some of these results are doubtful; see the notes after them.", "structure": {"cell": {"a": 3.861, "c": 10.58}, "sites": [["Sc", "2a", 0, 0, 0], ["Mn", "2c", 0, 0.5, 0.25], ["Ni", "2d", 0, 0.5, 0.75], ["Ge", "4e", 0, 0, 0.3867]], "relaxed_in": "r²SCAN", "starting_structure": "a guess, made by putting other elements into a known structure and scaling its cell"}, "values": {"magnetic_order": "antiferromagnetic", "kind_of_order_is_decided_in_this_method": true, "net_moment_μB_per_formula_unit": 0.0, "site_moments_μB": {"Mn": [3.41, -3.41], "Ni": [0.18, -0.18], "Ge": [0.05, -0.05, 0.0]}, "list_of_orders": [{"order": "the ground state's order (spins opposed in half of the Mn–Mn pairs at 3.88 Å, half at 5.48 Å and 1/4 at 5.94 Å)", "energy_meV_per_magnetic_atom": -3.9}, {"order": "parallel spins", "energy_meV_per_magnetic_atom": 0}, {"order": "spins opposed in half of the Mn–Mn pairs at 3.88 Å, all at 5.48 Å and half at 5.94 Å", "energy_meV_per_magnetic_atom": 10.6}, {"order": "spins opposed in all of the Mn–Mn pairs at 3.88 Å, none at 5.48 Å and half at 5.94 Å", "energy_meV_per_magnetic_atom": 61}]}, "ground_state": {"method": "r²SCAN", "program": "dft", "energy_above_hull_meV_per_atom": 53}, "notes_on_the_results": {"notes": ["By their coarse meshes of k-points, the list's energies can be several meV off.", "Spins are opposed in half of the Mn–Mn pairs at 3.86 Å and in half at 5.46 Å. The spins form (110) layers 2.7 Å apart, two up and two down.", "This is the lowest state found from six collinear starts. The list's distances and energies, per Mn, are from rougher runs with fewer k-points, on the structure relaxed from parallel spins. With the two compared states relaxed and with the full k-points, this state lies 8.0 meV per Mn below parallel spins. The list leaves out further states, from +89 up.", "By our own fit to the orders' energies, the couplings compete. So a non-collinear order, which this search leaves out, is likely to be lower.", "In its magnetic order, a distortion strains the crystal by up to 0.5% and shifts atoms by up to 0.01 Å, which is averaged out in the structure that is given."]}}